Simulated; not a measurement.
{"formula": "FrSeO2Cl", "space_group": "P2_1/m", "property": "Bader charges", "method": {"name": "r²SCAN+rVV10, with Bader's analysis of the density", "program": "our DFT code", "known_error": "In our tests on over 100 crystals, our DFT code's and VASP's mean charges of an element differed by 0.01 e in the median, and by about 0.3 e at most, in perchlorates, where our DFT code's match a calculation with all the electrons."}, "notes": ["A Bader charge is not an oxidation state: in a salt it's usually smaller, and in an alloy it also counts how the atoms share the space.", "Our own script averages the atoms' charges, and gives any maximum of the density on a bond between two like atoms of a non-metal or metalloid to those atoms.", "The values leave out spin–orbit coupling.", "The remaining notes are on the crystal's structure and ground state.", "Nearly all the compounds of Fr from which the hull is built are copies of like elements' compounds, so a missing competing phase is likelier than usual.", "The gap in r²SCAN+rVV10 is typically 20 to 30% too narrow, by our tests."], "structure": {"cell": {"a": 5.285, "b": 6.271, "c": 8.009, "beta": 96.09}, "sites": [["Fr", "2e", 0.2264, 0.25, 0.3151], ["Se", "2e", 0.2906, 0.25, 0.8122], ["Cl", "2e", 0.7661, 0.25, 0.9135], ["O", "4f", 0.2741, 0.0403, 0.6899]], "relaxed_in": "r²SCAN+rVV10", "starting_structure": "a guess, made by putting other elements into another crystal's structure, with its cell estimated from like compounds, by learned potentials and a fit to DFT's volumes"}, "values": {"mean_charges_e": {"Fr": 0.92, "Se": 1.85, "Cl": -0.59, "O": -1.09}, "mean_basin_volumes_Å3": {"Fr": 40.5, "Se": 17.3, "Cl": 32.0, "O": 18.9}}, "ground_state": {"method": "r²SCAN+rVV10", "program": "our DFT code", "energy_above_hull_meV_per_atom": 20, "magnetic_order": "none"}, "notes_on_the_results": {"notes": ["The basins leave out 3% of the cell, where the density is under 0.001 electrons per bohr³."]}, "run_times": {"this_property": ["Our DFT code, r²SCAN+rVV10 single point with Bader charges (10 atoms, 140 k-points): 22 s on 4 vCPUs (AMD EPYC)."]}}